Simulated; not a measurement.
{"series": "Thermal ALD on RuAl(110) with AlH(CH3)2", "what_changes": "the metal's precursor", "about": "These values are gathered from the members' own records, and the series may have further members that aren't given here. A pair of members is compared in the methods that have both. The methods disagree on it if two put it in opposite orders, each by more than any stated margin, and it's otherwise too close to tell if one is within that margin. Signs are counted likewise. A percentage is null where the mean size is within the margin. Agreement between methods doesn't show that they're right.", "quantities": [{"quantity": "the lowest temperature at which the film grows, limited or not, in K", "methods_and_checks": ["Our own mean-field simulations of thermal ALD on one face of the film, every 25 °C from 50 to 650 °C, with rate constants from plane-wave DFT: rev-vdW-DF2's structures and vibrations, and each functional's single points. Doses are 10 Pa of the precursor for 2 s and 100 Pa of each co-reactant for 10 s. optB88-vdW is close kin to rev-vdW-DF2, and RPBE has no dispersion, which can give a molecule a false barrier to landing. The model has only the film's own surface and buries free carbon only where a quantity says so, so it can miss the decomposition that ends a real window. It assumes that by-products never return, so that an uphill cycle can run, that a dose of Si or B limits itself, and that just one layer of a compound film can react in a cycle, and mixes freely. It also assumes that H and a co-reactant's own species don't crowd the precursor's, though in DFT's layers they do. Many windows rest on that, so a note gives rev-vdW-DF2's value with shared crowding where it differs. Each cycle has its own list of steps, whose choice can change a carbon-bearing precursor's growth hundreds of times, and decide whether there is any. A full layer can jam, since a step's products need their whole size in it, which can give a false lack of growth. Growth can be very sensitive to those sizes: making one residue 7% smaller cut one cycle's a hundredfold, and giving fragments that differ only in H their own sizes, in place of one, moved some onsets by over 200 K, in several functionals alike. Growth counts as the film's where it's near its composition, the precursor doesn't go on depositing with its residues, and no one foreign solid stays favoured, with over one atom a nm² of its foreign elements on the face, through all the doses (in unlimited growth, the precursor's) of the last cycle, or of most of the last ones where they swing. One usually is after some dose, so a real film may be impure. Growth doesn't count as self-limited where a longer dose of the precursor, or of a co-reactant with Al or Zn, was found to raise the deposit steeply, to several layers. All four functionals put every checked deposition from a halide, a carbonyl or RuO4 too far uphill, by about half of its enthalpy's mean size, so a lack of growth, or etching, may be false even where they agree. This model missed our pass mark against published processes (70% of each outcome right, and temperatures within 50 K, better than guessing their median and 75% in order). So did an earlier version, whose cases guided its changes. It ran at its own doses, on flat faces, and is fitted to no case, but wasn't built blind to any. Growth counted, self-limited or not, at any temperature that the paper tried, unless one foreign solid stayed favoured. The figures are rev-vdW-DF2's. Its new cases are too few for a pass. Of 6 processes that grew the metal, it grew it in 3, but all of those are just old cases with one more dose. In 6 that grew an oxide or a nitride, it grew no metal, but nothing else either. For 7 precursors, its temperatures of decomposition were a mean 219 K from the published ones (42% of the absolute temperature; +162 K with its sign), or 120 K (23%; +40 K) if their carbon can become graphite, against 85 K for guessing their median. Many of the published ones are only upper bounds, and one is disputed. On the old cases, which are no test of the changes, it grew the metal in 19 of the 24 that did (RPBE in 4, and rev-vdW-DF2 in 2 if every adsorbate crowds every other), and wrongly in 3 of the 11 that didn't. It was off by 78 K (16%; +58 K) in 18 lowest reported temperatures of growth, against 47 K for guessing, and by 267 K (50%; +255 K) in 8 of decomposition, or 126 K (24%; +37 K) with graphite, against 86 K. Temperatures outside 50 to 650 °C count as those ends, and without graphite 9 of the 15 precursors didn't decompose below 650 °C. Most of the processes that grew the metal burn the ligands of Ru, Rh or Ir, and none confirms the model's growth from a chloride, or of a silicide or an aluminide. The model also missed our pass mark on published processes for Co, Cu, Ni, Pt, W and four nitrides, with no silicide or aluminide among them. They were listed beforehand, but the model was then changed after runs on closely related cycles, and a few weren't calculated. In rev-vdW-DF2 it grew the metal in 13 of 15 that did (7 if every adsorbate crowds every other, and 4 in RPBE), though two of those were only a Cu precursor's own decomposition. The count stayed at 13 until more of nitrogen's steps were added, which made it 14, but that came after these results had been seen, so the gain is no test. It grew the metal in just 2 of 12 more that had been set aside as poorer tests. It grew a conducting nitride in 2 of 10 that did, and only from 450 °C. Of 28 that gave an oxide, another nitride or nothing, it wrongly grew the conductor in 11 (4 with that crowding), and nothing in 14. With O₂ or O₃ as the only co-reactant, all 12 processes of Co, Cu, Ni and W really gave oxides, but it gave the metal in 7. It was off by a mean 122 K (23% of the absolute temperature; +89 K with its sign) in 11 lowest reported temperatures of growth, most of all on the nitrides, against 79 K for guessing their median. In 11 temperatures of decomposition, many only bounds and none on Cu or Ni, it was off by 264 K (51%; +264 K), or 135 K (26%; +84 K) with graphite, against 66 K. Those figures count as 650 °C the 2 that didn't grow below that, and the 7 that didn't decompose (1 with graphite)."], "members": [{"member": "Ru(C6H6)(chd)", "note": "None up to 923 K in rev-vdW-DF2, r²SCAN+rVV10, optB88-vdW and RPBE. The precursor's carbon has no sink in the model's main runs, so any that stays shuts the face, and limits the growth by assumption. A lack of deposition by the precursor alone, or a window's upper end, is therefore no sign that it's stable. In the other limit, if its carbon can also become graphite with no barrier, which may be too easy, the precursor alone first goes on depositing at 250 °C in rev-vdW-DF2. Only bare C atoms and chains become graphite, so any other fragments can jam the face, and delay that by over 100 K."}, {"member": "Ru(CO)5", "note": "None up to 923 K in rev-vdW-DF2, r²SCAN+rVV10, optB88-vdW and RPBE. Any metal from the precursor by itself grows at this compound face's rates, though it would soon cover the face, so such growth may be false. The precursor's carbon has no sink in the model's main runs, so any that stays shuts the face, and limits the growth by assumption. A lack of deposition by the precursor alone, or a window's upper end, is therefore no sign that it's stable. In the other limit, if its carbon can also become graphite with no barrier, which may be too easy, the precursor alone first goes on depositing at 125 °C in rev-vdW-DF2. Only bare C atoms and chains become graphite, so any other fragments can jam the face, and delay that by over 100 K."}, {"member": "Ru(EtCp)2", "note": "None up to 923 K in rev-vdW-DF2, r²SCAN+rVV10, optB88-vdW and RPBE. The precursor's carbon has no sink in the model's main runs, so any that stays shuts the face, and limits the growth by assumption. A lack of deposition by the precursor alone, or a window's upper end, is therefore no sign that it's stable. In the other limit, if its carbon can also become graphite with no barrier, which may be too easy, the precursor alone first goes on depositing at 225 °C in rev-vdW-DF2. Only bare C atoms and chains become graphite, so any other fragments can jam the face, and delay that by over 100 K."}, {"member": "Ru(Me-amd)2(CO)2", "note": "None up to 923 K in rev-vdW-DF2, r²SCAN+rVV10, optB88-vdW and RPBE. As the precursor lands, a ligand already lets go of much of its hold on the metal, so its binding includes that, and its first barriers aren't those of the whole molecule. Whether a search finds such a form is partly chance, and can make similar precursors' binding differ by over 2 eV. The precursor's carbon has no sink in the model's main runs, so any that stays shuts the face, and limits the growth by assumption. A lack of deposition by the precursor alone, or a window's upper end, is therefore no sign that it's stable. In the other limit, if its carbon can also become graphite with no barrier, which may be too easy, the precursor alone first goes on depositing at 200 °C in rev-vdW-DF2. Only bare C atoms and chains become graphite, so any other fragments can jam the face, and delay that by over 100 K."}, {"member": "Ru(acac)2(CO)2", "note": "None up to 923 K in rev-vdW-DF2, r²SCAN+rVV10, optB88-vdW and RPBE. The precursor's carbon has no sink in the model's main runs, so any that stays shuts the face, and limits the growth by assumption. A lack of deposition by the precursor alone, or a window's upper end, is therefore no sign that it's stable. In the other limit, if its carbon can also become graphite with no barrier, which may be too easy, the precursor alone first goes on depositing at 450 °C in rev-vdW-DF2. Only bare C atoms and chains become graphite, so any other fragments can jam the face, and delay that by over 100 K. In r²SCAN+rVV10 the equations couldn't be integrated at some temperatures up to 400 °C, which count as giving no growth."}, {"member": "Ru(acac)3", "note": "None up to 923 K in rev-vdW-DF2, r²SCAN+rVV10, optB88-vdW and RPBE. As the precursor lands, a ligand already lets go of much of its hold on the metal, so its binding includes that, and its first barriers aren't those of the whole molecule. Whether a search finds such a form is partly chance, and can make similar precursors' binding differ by over 2 eV. The precursor's carbon has no sink in the model's main runs, so any that stays shuts the face, and limits the growth by assumption. A lack of deposition by the precursor alone, or a window's upper end, is therefore no sign that it's stable. In the other limit, if its carbon can also become graphite with no barrier, which may be too easy, the precursor alone first goes on depositing at 500 °C in rev-vdW-DF2. Only bare C atoms and chains become graphite, so any other fragments can jam the face, and delay that by over 100 K. In r²SCAN+rVV10 the equations couldn't be integrated at some temperatures up to 400 °C, which count as giving no growth."}, {"member": "Ru(chd)(CO)3", "note": "None up to 923 K in rev-vdW-DF2, r²SCAN+rVV10, optB88-vdW and RPBE. In rev-vdW-DF2 it may lie at a temperature above 673 K whose equations couldn't be integrated. Any metal from the precursor by itself grows at this compound face's rates, though it would soon cover the face, so such growth may be false. The precursor's carbon has no sink in the model's main runs, so any that stays shuts the face, and limits the growth by assumption. A lack of deposition by the precursor alone, or a window's upper end, is therefore no sign that it's stable. In the other limit, if its carbon can also become graphite with no barrier, which may be too easy, the precursor alone first goes on depositing at 175 °C in rev-vdW-DF2. Only bare C atoms and chains become graphite, so any other fragments can jam the face, and delay that by over 100 K."}, {"member": "Ru(dmbd)(CO)3", "note": "None up to 923 K in rev-vdW-DF2, r²SCAN+rVV10, optB88-vdW and RPBE. The precursor's carbon has no sink in the model's main runs, so any that stays shuts the face, and limits the growth by assumption. A lack of deposition by the precursor alone, or a window's upper end, is therefore no sign that it's stable. In the other limit, if its carbon can also become graphite with no barrier, which may be too easy, the precursor alone first goes on depositing at 175 °C in rev-vdW-DF2. Only bare C atoms and chains become graphite, so any other fragments can jam the face, and delay that by over 100 K."}, {"member": "Ru(tmm)(CO)3", "note": "None up to 923 K in rev-vdW-DF2, r²SCAN+rVV10, optB88-vdW and RPBE. The precursor's carbon has no sink in the model's main runs, so any that stays shuts the face, and limits the growth by assumption. A lack of deposition by the precursor alone, or a window's upper end, is therefore no sign that it's stable. In the other limit, if its carbon can also become graphite with no barrier, which may be too easy, the precursor alone first goes on depositing at 150 °C in rev-vdW-DF2. Only bare C atoms and chains become graphite, so any other fragments can jam the face, and delay that by over 100 K."}, {"member": "Ru3(CO)12", "note": "None up to 923 K in rev-vdW-DF2, r²SCAN+rVV10, optB88-vdW and RPBE. The cycles already deposit from 698 K in RPBE (solid C), and only the favouring of that solid keeps this from counting. How much of it would form wasn't calculated. Any metal from the precursor by itself grows at this compound face's rates, though it would soon cover the face, so such growth may be false. The precursor's carbon has no sink in the model's main runs, so any that stays shuts the face, and limits the growth by assumption. A lack of deposition by the precursor alone, or a window's upper end, is therefore no sign that it's stable. In the other limit, if its carbon can also become graphite with no barrier, which may be too easy, the precursor alone first goes on depositing at 150 °C in rev-vdW-DF2. Only bare C atoms and chains become graphite, so any other fragments can jam the face, and delay that by over 100 K."}, {"member": "RuCl4", "note": "None up to 923 K in rev-vdW-DF2, optB88-vdW and RPBE. The cycles already deposit from 423 K in r²SCAN+rVV10 (solid C) and 348 K in optB88-vdW (solid C), and only the favouring of that solid keeps this from counting. How much of it would form wasn't calculated. Any metal from the precursor by itself grows at this compound face's rates, though it would soon cover the face, so such growth may be false. AlCl or RuCl3 (which is assumed to be as volatile as RuI3) leaves as fast as its vapour pressure in the model allows at 175 to 200 and 400 to 625 °C in rev-vdW-DF2; 300 to 600 °C in r²SCAN+rVV10; 175 to 225 and 425 to 650 °C in optB88-vdW. That rate is an upper bound, and the pressure can be several powers of ten off, so any etching, onset or end of growth there is unsure. Each functional takes free RuCl4 at its own lowest spin, with 0 unpaired electrons in rev-vdW-DF2, but 4 in r²SCAN+rVV10. On the face they all began from rev-vdW-DF2's spin, so one that favours another may bind it too weakly, by up to several tenths of an eV. At 150 and 200 °C in r²SCAN+rVV10; 75 °C in optB88-vdW the cycles don't settle, but swing, and their mean is given. Such swings need the model's uniform layer, and may not be real. In rev-vdW-DF2 at 125 to 400 °C a dose converts or removes nearly all of the main solid in the one layer within reach, so with a deeper reach it might go on.", "r²SCAN+rVV10": 473.0}, {"member": "RuCp2", "note": "None up to 923 K in rev-vdW-DF2, r²SCAN+rVV10, optB88-vdW and RPBE. The precursor's carbon has no sink in the model's main runs, so any that stays shuts the face, and limits the growth by assumption. A lack of deposition by the precursor alone, or a window's upper end, is therefore no sign that it's stable. In the other limit, if its carbon can also become graphite with no barrier, which may be too easy, the precursor alone first goes on depositing at 250 °C in rev-vdW-DF2. Only bare C atoms and chains become graphite, so any other fragments can jam the face, and delay that by over 100 K."}, {"member": "RuF5", "note": "None up to 923 K in rev-vdW-DF2, r²SCAN+rVV10 and optB88-vdW. No calculated solid limits how fast AlHF2 can leave, so that volatility is assumed. AlF or AlF3 leaves as fast as its vapour pressure in the model allows at 300 to 500 °C in rev-vdW-DF2; 425 to 650 °C in r²SCAN+rVV10; 250, 300 to 350 and 400 to 550 °C in optB88-vdW; 150 to 225 °C in RPBE. That rate is an upper bound, and the pressure can be several powers of ten off, so any etching, onset or end of growth there is unsure. At 300 °C in rev-vdW-DF2; 300 and 375 to 400 °C in optB88-vdW the cycles don't settle, but swing, and their mean is given. Such swings need the model's uniform layer, and may not be real. In rev-vdW-DF2 at 300 to 400 °C a dose converts or removes nearly all of the main solid in the one layer within reach, so with a deeper reach it might go on.", "RPBE": 473.0}, {"member": "RuH2(PF3)4", "note": "None up to 923 K in rev-vdW-DF2, r²SCAN+rVV10, optB88-vdW and RPBE. Any metal from the precursor by itself grows at this compound face's rates, though it would soon cover the face, so such growth may be false."}, {"member": "RuO4", "note": "None up to 923 K in rev-vdW-DF2, r²SCAN+rVV10, optB88-vdW and RPBE. RuO3 leaves as fast as its vapour pressure in the model allows at 425 to 475 °C in rev-vdW-DF2; 625 to 650 °C in r²SCAN+rVV10; 450 to 475 and 525 °C in optB88-vdW. That rate is an upper bound, and the pressure can be several powers of ten off, so any etching, onset or end of growth there is unsure. At 375 °C in rev-vdW-DF2; 325 °C in r²SCAN+rVV10, where no growth is given, Ru starts to deposit within 200 more cycles, though perhaps not as the pure film. A functional was run so long at one temperature at most, so growth may start late at others too. Near or below the simulated amounts of O*, DFT's layers rebuild the face or react, so their saturation is unsure, and a real face may go on reacting."}, {"member": "[RuCl2(CO)3]2", "note": "None up to 923 K in rev-vdW-DF2, r²SCAN+rVV10, optB88-vdW and RPBE. The cycles already deposit from 373 K in optB88-vdW (solid C) and 348 K in RPBE (solid C), and only the favouring of that solid keeps this from counting. How much of it would form wasn't calculated. Any metal from the precursor by itself grows at this compound face's rates, though it would soon cover the face, so such growth may be false. The precursor's carbon has no sink in the model's main runs, so any that stays shuts the face, and limits the growth by assumption. A lack of deposition by the precursor alone, or a window's upper end, is therefore no sign that it's stable. In the other limit, if its carbon can also become graphite with no barrier, which may be too easy, the precursor alone first goes on depositing at 300 °C in rev-vdW-DF2. Only bare C atoms and chains become graphite, so any other fragments can jam the face, and delay that by over 100 K. RuCl3 (which is assumed to be as volatile as RuI3) leaves as fast as its vapour pressure in the model allows at 425 to 525 °C in rev-vdW-DF2; 375 to 625 °C in r²SCAN+rVV10; 425 to 500 °C in optB88-vdW. That rate is an upper bound, and the pressure can be several powers of ten off, so any etching, onset or end of growth there is unsure. At 150 °C in optB88-vdW; 225 °C in RPBE the cycles don't settle, but swing, and their mean is given. Such swings need the model's uniform layer, and may not be real. In rev-vdW-DF2 at 150 to 400 °C a dose converts or removes nearly all of the main solid in the one layer within reach, so with a deeper reach it might go on."}]}, {"quantity": "the lowest temperature at which the precursor by itself goes on depositing its metal, or a carbide, nitride, oxide or phosphide of it, in K", "methods_and_checks": ["Our own mean-field simulations of thermal ALD on one face of the film, every 25 °C from 50 to 650 °C, with rate constants from plane-wave DFT: rev-vdW-DF2's structures and vibrations, and each functional's single points. Doses are 10 Pa of the precursor for 2 s and 100 Pa of each co-reactant for 10 s. optB88-vdW is close kin to rev-vdW-DF2, and RPBE has no dispersion, which can give a molecule a false barrier to landing. The model has only the film's own surface and buries free carbon only where a quantity says so, so it can miss the decomposition that ends a real window. It assumes that by-products never return, so that an uphill cycle can run, that a dose of Si or B limits itself, and that just one layer of a compound film can react in a cycle, and mixes freely. It also assumes that H and a co-reactant's own species don't crowd the precursor's, though in DFT's layers they do. Many windows rest on that, so a note gives rev-vdW-DF2's value with shared crowding where it differs. Each cycle has its own list of steps, whose choice can change a carbon-bearing precursor's growth hundreds of times, and decide whether there is any. A full layer can jam, since a step's products need their whole size in it, which can give a false lack of growth. Growth can be very sensitive to those sizes: making one residue 7% smaller cut one cycle's a hundredfold, and giving fragments that differ only in H their own sizes, in place of one, moved some onsets by over 200 K, in several functionals alike. Growth counts as the film's where it's near its composition, the precursor doesn't go on depositing with its residues, and no one foreign solid stays favoured, with over one atom a nm² of its foreign elements on the face, through all the doses (in unlimited growth, the precursor's) of the last cycle, or of most of the last ones where they swing. One usually is after some dose, so a real film may be impure. Growth doesn't count as self-limited where a longer dose of the precursor, or of a co-reactant with Al or Zn, was found to raise the deposit steeply, to several layers. All four functionals put every checked deposition from a halide, a carbonyl or RuO4 too far uphill, by about half of its enthalpy's mean size, so a lack of growth, or etching, may be false even where they agree. This model missed our pass mark against published processes (70% of each outcome right, and temperatures within 50 K, better than guessing their median and 75% in order). So did an earlier version, whose cases guided its changes. It ran at its own doses, on flat faces, and is fitted to no case, but wasn't built blind to any. Growth counted, self-limited or not, at any temperature that the paper tried, unless one foreign solid stayed favoured. The figures are rev-vdW-DF2's. Its new cases are too few for a pass. Of 6 processes that grew the metal, it grew it in 3, but all of those are just old cases with one more dose. In 6 that grew an oxide or a nitride, it grew no metal, but nothing else either. For 7 precursors, its temperatures of decomposition were a mean 219 K from the published ones (42% of the absolute temperature; +162 K with its sign), or 120 K (23%; +40 K) if their carbon can become graphite, against 85 K for guessing their median. Many of the published ones are only upper bounds, and one is disputed. On the old cases, which are no test of the changes, it grew the metal in 19 of the 24 that did (RPBE in 4, and rev-vdW-DF2 in 2 if every adsorbate crowds every other), and wrongly in 3 of the 11 that didn't. It was off by 78 K (16%; +58 K) in 18 lowest reported temperatures of growth, against 47 K for guessing, and by 267 K (50%; +255 K) in 8 of decomposition, or 126 K (24%; +37 K) with graphite, against 86 K. Temperatures outside 50 to 650 °C count as those ends, and without graphite 9 of the 15 precursors didn't decompose below 650 °C. Most of the processes that grew the metal burn the ligands of Ru, Rh or Ir, and none confirms the model's growth from a chloride, or of a silicide or an aluminide. The model also missed our pass mark on published processes for Co, Cu, Ni, Pt, W and four nitrides, with no silicide or aluminide among them. They were listed beforehand, but the model was then changed after runs on closely related cycles, and a few weren't calculated. In rev-vdW-DF2 it grew the metal in 13 of 15 that did (7 if every adsorbate crowds every other, and 4 in RPBE), though two of those were only a Cu precursor's own decomposition. The count stayed at 13 until more of nitrogen's steps were added, which made it 14, but that came after these results had been seen, so the gain is no test. It grew the metal in just 2 of 12 more that had been set aside as poorer tests. It grew a conducting nitride in 2 of 10 that did, and only from 450 °C. Of 28 that gave an oxide, another nitride or nothing, it wrongly grew the conductor in 11 (4 with that crowding), and nothing in 14. With O₂ or O₃ as the only co-reactant, all 12 processes of Co, Cu, Ni and W really gave oxides, but it gave the metal in 7. It was off by a mean 122 K (23% of the absolute temperature; +89 K with its sign) in 11 lowest reported temperatures of growth, most of all on the nitrides, against 79 K for guessing their median. In 11 temperatures of decomposition, many only bounds and none on Cu or Ni, it was off by 264 K (51%; +264 K), or 135 K (26%; +84 K) with graphite, against 66 K. Those figures count as 650 °C the 2 that didn't grow below that, and the 7 that didn't decompose (1 with graphite)."], "members": [{"member": "Ru(C6H6)(chd)", "note": "No temperature can be given in rev-vdW-DF2, r²SCAN+rVV10, optB88-vdW and RPBE. The precursor's carbon has no sink in the model's main runs, so any that stays shuts the face, and limits the growth by assumption. A lack of deposition by the precursor alone, or a window's upper end, is therefore no sign that it's stable. In the other limit, if its carbon can also become graphite with no barrier, which may be too easy, the precursor alone first goes on depositing at 250 °C in rev-vdW-DF2. Only bare C atoms and chains become graphite, so any other fragments can jam the face, and delay that by over 100 K."}, {"member": "Ru(CO)5", "note": "Perhaps lower in RPBE. Any metal from the precursor by itself grows at this compound face's rates, though it would soon cover the face, so such growth may be false. The precursor's carbon has no sink in the model's main runs, so any that stays shuts the face, and limits the growth by assumption. A lack of deposition by the precursor alone, or a window's upper end, is therefore no sign that it's stable. In the other limit, if its carbon can also become graphite with no barrier, which may be too easy, the precursor alone first goes on depositing at 125 °C in rev-vdW-DF2. Only bare C atoms and chains become graphite, so any other fragments can jam the face, and delay that by over 100 K.", "rev-vdW-DF2": 398.0, "r²SCAN+rVV10": 423.0, "optB88-vdW": 373.0, "RPBE": 323.0}, {"member": "Ru(EtCp)2", "note": "No temperature can be given in rev-vdW-DF2, r²SCAN+rVV10, optB88-vdW and RPBE. The precursor's carbon has no sink in the model's main runs, so any that stays shuts the face, and limits the growth by assumption. A lack of deposition by the precursor alone, or a window's upper end, is therefore no sign that it's stable. In the other limit, if its carbon can also become graphite with no barrier, which may be too easy, the precursor alone first goes on depositing at 225 °C in rev-vdW-DF2. Only bare C atoms and chains become graphite, so any other fragments can jam the face, and delay that by over 100 K."}, {"member": "Ru(Me-amd)2(CO)2", "note": "No temperature can be given in rev-vdW-DF2, r²SCAN+rVV10, optB88-vdW and RPBE. As the precursor lands, a ligand already lets go of much of its hold on the metal, so its binding includes that, and its first barriers aren't those of the whole molecule. Whether a search finds such a form is partly chance, and can make similar precursors' binding differ by over 2 eV. The precursor's carbon has no sink in the model's main runs, so any that stays shuts the face, and limits the growth by assumption. A lack of deposition by the precursor alone, or a window's upper end, is therefore no sign that it's stable. In the other limit, if its carbon can also become graphite with no barrier, which may be too easy, the precursor alone first goes on depositing at 200 °C in rev-vdW-DF2. Only bare C atoms and chains become graphite, so any other fragments can jam the face, and delay that by over 100 K."}, {"member": "Ru(acac)2(CO)2", "note": "No temperature can be given in rev-vdW-DF2, r²SCAN+rVV10, optB88-vdW and RPBE. The precursor's carbon has no sink in the model's main runs, so any that stays shuts the face, and limits the growth by assumption. A lack of deposition by the precursor alone, or a window's upper end, is therefore no sign that it's stable. In the other limit, if its carbon can also become graphite with no barrier, which may be too easy, the precursor alone first goes on depositing at 450 °C in rev-vdW-DF2. Only bare C atoms and chains become graphite, so any other fragments can jam the face, and delay that by over 100 K. In r²SCAN+rVV10 the equations couldn't be integrated at some temperatures up to 400 °C, which count as giving no growth."}, {"member": "Ru(acac)3", "note": "No temperature can be given in rev-vdW-DF2, r²SCAN+rVV10, optB88-vdW and RPBE. As the precursor lands, a ligand already lets go of much of its hold on the metal, so its binding includes that, and its first barriers aren't those of the whole molecule. Whether a search finds such a form is partly chance, and can make similar precursors' binding differ by over 2 eV. The precursor's carbon has no sink in the model's main runs, so any that stays shuts the face, and limits the growth by assumption. A lack of deposition by the precursor alone, or a window's upper end, is therefore no sign that it's stable. In the other limit, if its carbon can also become graphite with no barrier, which may be too easy, the precursor alone first goes on depositing at 500 °C in rev-vdW-DF2. Only bare C atoms and chains become graphite, so any other fragments can jam the face, and delay that by over 100 K. In r²SCAN+rVV10 the equations couldn't be integrated at some temperatures up to 400 °C, which count as giving no growth."}, {"member": "Ru(chd)(CO)3", "note": "Any metal from the precursor by itself grows at this compound face's rates, though it would soon cover the face, so such growth may be false. The precursor's carbon has no sink in the model's main runs, so any that stays shuts the face, and limits the growth by assumption. A lack of deposition by the precursor alone, or a window's upper end, is therefore no sign that it's stable. In the other limit, if its carbon can also become graphite with no barrier, which may be too easy, the precursor alone first goes on depositing at 175 °C in rev-vdW-DF2. Only bare C atoms and chains become graphite, so any other fragments can jam the face, and delay that by over 100 K.", "rev-vdW-DF2": 473.0, "r²SCAN+rVV10": 498.0, "optB88-vdW": 423.0, "RPBE": 448.0}, {"member": "Ru(dmbd)(CO)3", "note": "No temperature can be given in rev-vdW-DF2, r²SCAN+rVV10, optB88-vdW and RPBE. The precursor's carbon has no sink in the model's main runs, so any that stays shuts the face, and limits the growth by assumption. A lack of deposition by the precursor alone, or a window's upper end, is therefore no sign that it's stable. In the other limit, if its carbon can also become graphite with no barrier, which may be too easy, the precursor alone first goes on depositing at 175 °C in rev-vdW-DF2. Only bare C atoms and chains become graphite, so any other fragments can jam the face, and delay that by over 100 K."}, {"member": "Ru(tmm)(CO)3", "note": "No temperature can be given in rev-vdW-DF2, r²SCAN+rVV10, optB88-vdW and RPBE. The precursor's carbon has no sink in the model's main runs, so any that stays shuts the face, and limits the growth by assumption. A lack of deposition by the precursor alone, or a window's upper end, is therefore no sign that it's stable. In the other limit, if its carbon can also become graphite with no barrier, which may be too easy, the precursor alone first goes on depositing at 150 °C in rev-vdW-DF2. Only bare C atoms and chains become graphite, so any other fragments can jam the face, and delay that by over 100 K."}, {"member": "Ru3(CO)12", "note": "Perhaps lower in RPBE. Any metal from the precursor by itself grows at this compound face's rates, though it would soon cover the face, so such growth may be false. The precursor's carbon has no sink in the model's main runs, so any that stays shuts the face, and limits the growth by assumption. A lack of deposition by the precursor alone, or a window's upper end, is therefore no sign that it's stable. In the other limit, if its carbon can also become graphite with no barrier, which may be too easy, the precursor alone first goes on depositing at 150 °C in rev-vdW-DF2. Only bare C atoms and chains become graphite, so any other fragments can jam the face, and delay that by over 100 K.", "rev-vdW-DF2": 423.0, "r²SCAN+rVV10": 473.0, "optB88-vdW": 398.0, "RPBE": 323.0}, {"member": "RuCl4", "note": "Any metal from the precursor by itself grows at this compound face's rates, though it would soon cover the face, so such growth may be false. RuCl3 (which is assumed to be as volatile as RuI3) leaves as fast as its vapour pressure in the model allows at 400 to 600 °C in rev-vdW-DF2; 350 to 600 °C in r²SCAN+rVV10; 425 to 650 °C in optB88-vdW. That rate is an upper bound, and the pressure can be several powers of ten off, so any etching, onset or end of growth there is unsure. Each functional takes free RuCl4 at its own lowest spin, with 0 unpaired electrons in rev-vdW-DF2, but 4 in r²SCAN+rVV10. On the face they all began from rev-vdW-DF2's spin, so one that favours another may bind it too weakly, by up to several tenths of an eV.", "rev-vdW-DF2": 523.0, "r²SCAN+rVV10": 598.0, "optB88-vdW": 523.0, "RPBE": 698.0}, {"member": "RuCp2", "note": "No temperature can be given in rev-vdW-DF2, r²SCAN+rVV10, optB88-vdW and RPBE. The precursor's carbon has no sink in the model's main runs, so any that stays shuts the face, and limits the growth by assumption. A lack of deposition by the precursor alone, or a window's upper end, is therefore no sign that it's stable. In the other limit, if its carbon can also become graphite with no barrier, which may be too easy, the precursor alone first goes on depositing at 250 °C in rev-vdW-DF2. Only bare C atoms and chains become graphite, so any other fragments can jam the face, and delay that by over 100 K."}, {"member": "RuF5", "note": "None up to 923 K in rev-vdW-DF2, r²SCAN+rVV10, optB88-vdW and RPBE. AlF or AlF3 leaves as fast as its vapour pressure in the model allows at 375 °C in rev-vdW-DF2; 425 and 500 °C in r²SCAN+rVV10; 425 °C in optB88-vdW; 150 °C in RPBE. That rate is an upper bound, and the pressure can be several powers of ten off, so any etching, onset or end of growth there is unsure."}, {"member": "RuH2(PF3)4", "note": "None up to 923 K in RPBE. With shared crowding, 623 K. Any metal from the precursor by itself grows at this compound face's rates, though it would soon cover the face, so such growth may be false.", "rev-vdW-DF2": 398.0, "r²SCAN+rVV10": 448.0, "optB88-vdW": 373.0}, {"member": "RuO4", "note": "None up to 923 K in rev-vdW-DF2, r²SCAN+rVV10, optB88-vdW and RPBE. RuO3 leaves as fast as its vapour pressure in the model allows at 425 to 450 °C in rev-vdW-DF2; 625 to 650 °C in r²SCAN+rVV10; 450 to 475 and 525 °C in optB88-vdW. That rate is an upper bound, and the pressure can be several powers of ten off, so any etching, onset or end of growth there is unsure. Near or below the simulated amounts of O*, DFT's layers rebuild the face or react, so their saturation is unsure, and a real face may go on reacting."}, {"member": "[RuCl2(CO)3]2", "note": "Any metal from the precursor by itself grows at this compound face's rates, though it would soon cover the face, so such growth may be false. The precursor's carbon has no sink in the model's main runs, so any that stays shuts the face, and limits the growth by assumption. A lack of deposition by the precursor alone, or a window's upper end, is therefore no sign that it's stable. In the other limit, if its carbon can also become graphite with no barrier, which may be too easy, the precursor alone first goes on depositing at 300 °C in rev-vdW-DF2. Only bare C atoms and chains become graphite, so any other fragments can jam the face, and delay that by over 100 K. RuCl3 (which is assumed to be as volatile as RuI3) leaves as fast as its vapour pressure in the model allows at 425 to 525 °C in rev-vdW-DF2; 375 to 625 °C in r²SCAN+rVV10; 425 to 500 °C in optB88-vdW. That rate is an upper bound, and the pressure can be several powers of ten off, so any etching, onset or end of growth there is unsure.", "rev-vdW-DF2": 573.0, "r²SCAN+rVV10": 648.0, "optB88-vdW": 598.0, "RPBE": 523.0}], "agreement": {"margin": 25.0, "all methods but RPBE": {"on_each_member's_sign": {"agree": 6, "disagree": 0}, "on_each_pair's_order": {"agree": 11, "disagree": 0, "too_close_to_tell": 4}}, "all methods": {"on_each_member's_sign": {"agree": 6, "disagree": 0}, "on_each_pair's_order": {"agree": 10, "disagree": 1, "too_close_to_tell": 4}}, "r²SCAN+rVV10 against rev-vdW-DF2": {"on_each_member's_sign": {"agree": 6, "disagree": 0}, "on_each_pair's_order": {"agree": 11, "disagree": 0, "too_close_to_tell": 4}, "mean_difference": 50.0, "mean_absolute_difference_as_percent_of_the_mean_size": 10.8, "mean_absolute_difference_in_changes_between_members_as_percent_of_their_mean_size": 30.8}, "optB88-vdW against rev-vdW-DF2": {"on_each_member's_sign": {"agree": 6, "disagree": 0}, "on_each_pair's_order": {"agree": 11, "disagree": 0, "too_close_to_tell": 4}, "mean_difference": -16.7, "mean_absolute_difference_as_percent_of_the_mean_size": 5.4, "mean_absolute_difference_in_changes_between_members_as_percent_of_their_mean_size": 34.6}, "RPBE against rev-vdW-DF2": {"on_each_member's_sign": {"agree": 5, "disagree": 0}, "on_each_pair's_order": {"agree": 8, "disagree": 1, "too_close_to_tell": 1}, "mean_difference": -15.0, "mean_absolute_difference_as_percent_of_the_mean_size": 17.8, "mean_absolute_difference_in_changes_between_members_as_percent_of_their_mean_size": 133.3}}}, {"quantity": "the lowest temperature at which one dose of the precursor by itself leaves a C atom a nm² in broken ligands, in K", "methods_and_checks": ["Our own mean-field simulations of thermal ALD on one face of the film, every 25 °C from 50 to 650 °C, with rate constants from plane-wave DFT: rev-vdW-DF2's structures and vibrations, and each functional's single points. Doses are 10 Pa of the precursor for 2 s and 100 Pa of each co-reactant for 10 s. optB88-vdW is close kin to rev-vdW-DF2, and RPBE has no dispersion, which can give a molecule a false barrier to landing. The model has only the film's own surface and buries free carbon only where a quantity says so, so it can miss the decomposition that ends a real window. It assumes that by-products never return, so that an uphill cycle can run, that a dose of Si or B limits itself, and that just one layer of a compound film can react in a cycle, and mixes freely. It also assumes that H and a co-reactant's own species don't crowd the precursor's, though in DFT's layers they do. Many windows rest on that, so a note gives rev-vdW-DF2's value with shared crowding where it differs. Each cycle has its own list of steps, whose choice can change a carbon-bearing precursor's growth hundreds of times, and decide whether there is any. A full layer can jam, since a step's products need their whole size in it, which can give a false lack of growth. Growth can be very sensitive to those sizes: making one residue 7% smaller cut one cycle's a hundredfold, and giving fragments that differ only in H their own sizes, in place of one, moved some onsets by over 200 K, in several functionals alike. Growth counts as the film's where it's near its composition, the precursor doesn't go on depositing with its residues, and no one foreign solid stays favoured, with over one atom a nm² of its foreign elements on the face, through all the doses (in unlimited growth, the precursor's) of the last cycle, or of most of the last ones where they swing. One usually is after some dose, so a real film may be impure. Growth doesn't count as self-limited where a longer dose of the precursor, or of a co-reactant with Al or Zn, was found to raise the deposit steeply, to several layers. All four functionals put every checked deposition from a halide, a carbonyl or RuO4 too far uphill, by about half of its enthalpy's mean size, so a lack of growth, or etching, may be false even where they agree. This model missed our pass mark against published processes (70% of each outcome right, and temperatures within 50 K, better than guessing their median and 75% in order). So did an earlier version, whose cases guided its changes. It ran at its own doses, on flat faces, and is fitted to no case, but wasn't built blind to any. Growth counted, self-limited or not, at any temperature that the paper tried, unless one foreign solid stayed favoured. The figures are rev-vdW-DF2's. Its new cases are too few for a pass. Of 6 processes that grew the metal, it grew it in 3, but all of those are just old cases with one more dose. In 6 that grew an oxide or a nitride, it grew no metal, but nothing else either. For 7 precursors, its temperatures of decomposition were a mean 219 K from the published ones (42% of the absolute temperature; +162 K with its sign), or 120 K (23%; +40 K) if their carbon can become graphite, against 85 K for guessing their median. Many of the published ones are only upper bounds, and one is disputed. On the old cases, which are no test of the changes, it grew the metal in 19 of the 24 that did (RPBE in 4, and rev-vdW-DF2 in 2 if every adsorbate crowds every other), and wrongly in 3 of the 11 that didn't. It was off by 78 K (16%; +58 K) in 18 lowest reported temperatures of growth, against 47 K for guessing, and by 267 K (50%; +255 K) in 8 of decomposition, or 126 K (24%; +37 K) with graphite, against 86 K. Temperatures outside 50 to 650 °C count as those ends, and without graphite 9 of the 15 precursors didn't decompose below 650 °C. Most of the processes that grew the metal burn the ligands of Ru, Rh or Ir, and none confirms the model's growth from a chloride, or of a silicide or an aluminide. The model also missed our pass mark on published processes for Co, Cu, Ni, Pt, W and four nitrides, with no silicide or aluminide among them. They were listed beforehand, but the model was then changed after runs on closely related cycles, and a few weren't calculated. In rev-vdW-DF2 it grew the metal in 13 of 15 that did (7 if every adsorbate crowds every other, and 4 in RPBE), though two of those were only a Cu precursor's own decomposition. The count stayed at 13 until more of nitrogen's steps were added, which made it 14, but that came after these results had been seen, so the gain is no test. It grew the metal in just 2 of 12 more that had been set aside as poorer tests. It grew a conducting nitride in 2 of 10 that did, and only from 450 °C. Of 28 that gave an oxide, another nitride or nothing, it wrongly grew the conductor in 11 (4 with that crowding), and nothing in 14. With O₂ or O₃ as the only co-reactant, all 12 processes of Co, Cu, Ni and W really gave oxides, but it gave the metal in 7. It was off by a mean 122 K (23% of the absolute temperature; +89 K with its sign) in 11 lowest reported temperatures of growth, most of all on the nitrides, against 79 K for guessing their median. In 11 temperatures of decomposition, many only bounds and none on Cu or Ni, it was off by 264 K (51%; +264 K), or 135 K (26%; +84 K) with graphite, against 66 K. Those figures count as 650 °C the 2 that didn't grow below that, and the 7 that didn't decompose (1 with graphite)."], "members": [{"member": "Ru(C6H6)(chd)", "note": "None up to 923 K in RPBE. Perhaps lower in rev-vdW-DF2, r²SCAN+rVV10 and optB88-vdW. The precursor's carbon has no sink in the model's main runs, so any that stays shuts the face, and limits the growth by assumption. A lack of deposition by the precursor alone, or a window's upper end, is therefore no sign that it's stable. In the other limit, if its carbon can also become graphite with no barrier, which may be too easy, the precursor alone first goes on depositing at 250 °C in rev-vdW-DF2. Only bare C atoms and chains become graphite, so any other fragments can jam the face, and delay that by over 100 K.", "rev-vdW-DF2": 323.0, "r²SCAN+rVV10": 323.0, "optB88-vdW": 323.0}, {"member": "Ru(CO)5", "note": "Any metal from the precursor by itself grows at this compound face's rates, though it would soon cover the face, so such growth may be false. The precursor's carbon has no sink in the model's main runs, so any that stays shuts the face, and limits the growth by assumption. A lack of deposition by the precursor alone, or a window's upper end, is therefore no sign that it's stable. In the other limit, if its carbon can also become graphite with no barrier, which may be too easy, the precursor alone first goes on depositing at 125 °C in rev-vdW-DF2. Only bare C atoms and chains become graphite, so any other fragments can jam the face, and delay that by over 100 K.", "rev-vdW-DF2": 673.0, "r²SCAN+rVV10": 698.0, "optB88-vdW": 673.0, "RPBE": 848.0}, {"member": "Ru(EtCp)2", "note": "None up to 923 K in RPBE. Perhaps lower in rev-vdW-DF2, r²SCAN+rVV10 and optB88-vdW. The precursor's carbon has no sink in the model's main runs, so any that stays shuts the face, and limits the growth by assumption. A lack of deposition by the precursor alone, or a window's upper end, is therefore no sign that it's stable. In the other limit, if its carbon can also become graphite with no barrier, which may be too easy, the precursor alone first goes on depositing at 225 °C in rev-vdW-DF2. Only bare C atoms and chains become graphite, so any other fragments can jam the face, and delay that by over 100 K.", "rev-vdW-DF2": 323.0, "r²SCAN+rVV10": 323.0, "optB88-vdW": 323.0}, {"member": "Ru(Me-amd)2(CO)2", "note": "Perhaps lower in rev-vdW-DF2, r²SCAN+rVV10, optB88-vdW and RPBE. As the precursor lands, a ligand already lets go of much of its hold on the metal, so its binding includes that, and its first barriers aren't those of the whole molecule. Whether a search finds such a form is partly chance, and can make similar precursors' binding differ by over 2 eV. The precursor's carbon has no sink in the model's main runs, so any that stays shuts the face, and limits the growth by assumption. A lack of deposition by the precursor alone, or a window's upper end, is therefore no sign that it's stable. In the other limit, if its carbon can also become graphite with no barrier, which may be too easy, the precursor alone first goes on depositing at 200 °C in rev-vdW-DF2. Only bare C atoms and chains become graphite, so any other fragments can jam the face, and delay that by over 100 K.", "rev-vdW-DF2": 323.0, "r²SCAN+rVV10": 323.0, "optB88-vdW": 323.0, "RPBE": 323.0}, {"member": "Ru(acac)2(CO)2", "note": "None up to 923 K in RPBE. Perhaps lower in rev-vdW-DF2, r²SCAN+rVV10 and optB88-vdW. The precursor's carbon has no sink in the model's main runs, so any that stays shuts the face, and limits the growth by assumption. A lack of deposition by the precursor alone, or a window's upper end, is therefore no sign that it's stable. In the other limit, if its carbon can also become graphite with no barrier, which may be too easy, the precursor alone first goes on depositing at 450 °C in rev-vdW-DF2. Only bare C atoms and chains become graphite, so any other fragments can jam the face, and delay that by over 100 K. In r²SCAN+rVV10 the equations couldn't be integrated at some temperatures up to 400 °C, which count as giving no growth.", "rev-vdW-DF2": 323.0, "r²SCAN+rVV10": 323.0, "optB88-vdW": 323.0}, {"member": "Ru(acac)3", "note": "None up to 923 K in RPBE. Perhaps lower in rev-vdW-DF2, r²SCAN+rVV10 and optB88-vdW. As the precursor lands, a ligand already lets go of much of its hold on the metal, so its binding includes that, and its first barriers aren't those of the whole molecule. Whether a search finds such a form is partly chance, and can make similar precursors' binding differ by over 2 eV. The precursor's carbon has no sink in the model's main runs, so any that stays shuts the face, and limits the growth by assumption. A lack of deposition by the precursor alone, or a window's upper end, is therefore no sign that it's stable. In the other limit, if its carbon can also become graphite with no barrier, which may be too easy, the precursor alone first goes on depositing at 500 °C in rev-vdW-DF2. Only bare C atoms and chains become graphite, so any other fragments can jam the face, and delay that by over 100 K. In r²SCAN+rVV10 the equations couldn't be integrated at some temperatures up to 400 °C, which count as giving no growth.", "rev-vdW-DF2": 323.0, "r²SCAN+rVV10": 323.0, "optB88-vdW": 323.0}, {"member": "Ru(chd)(CO)3", "note": "Perhaps lower in rev-vdW-DF2 and optB88-vdW. Any metal from the precursor by itself grows at this compound face's rates, though it would soon cover the face, so such growth may be false. The precursor's carbon has no sink in the model's main runs, so any that stays shuts the face, and limits the growth by assumption. A lack of deposition by the precursor alone, or a window's upper end, is therefore no sign that it's stable. In the other limit, if its carbon can also become graphite with no barrier, which may be too easy, the precursor alone first goes on depositing at 175 °C in rev-vdW-DF2. Only bare C atoms and chains become graphite, so any other fragments can jam the face, and delay that by over 100 K.", "rev-vdW-DF2": 323.0, "r²SCAN+rVV10": 348.0, "optB88-vdW": 323.0, "RPBE": 348.0}, {"member": "Ru(dmbd)(CO)3", "note": "The precursor's carbon has no sink in the model's main runs, so any that stays shuts the face, and limits the growth by assumption. A lack of deposition by the precursor alone, or a window's upper end, is therefore no sign that it's stable. In the other limit, if its carbon can also become graphite with no barrier, which may be too easy, the precursor alone first goes on depositing at 175 °C in rev-vdW-DF2. Only bare C atoms and chains become graphite, so any other fragments can jam the face, and delay that by over 100 K.", "rev-vdW-DF2": 423.0, "r²SCAN+rVV10": 423.0, "optB88-vdW": 448.0, "RPBE": 398.0}, {"member": "Ru(tmm)(CO)3", "note": "Perhaps lower in rev-vdW-DF2, r²SCAN+rVV10, optB88-vdW and RPBE. The precursor's carbon has no sink in the model's main runs, so any that stays shuts the face, and limits the growth by assumption. A lack of deposition by the precursor alone, or a window's upper end, is therefore no sign that it's stable. In the other limit, if its carbon can also become graphite with no barrier, which may be too easy, the precursor alone first goes on depositing at 150 °C in rev-vdW-DF2. Only bare C atoms and chains become graphite, so any other fragments can jam the face, and delay that by over 100 K.", "rev-vdW-DF2": 323.0, "r²SCAN+rVV10": 323.0, "optB88-vdW": 323.0, "RPBE": 323.0}, {"member": "Ru3(CO)12", "note": "Any metal from the precursor by itself grows at this compound face's rates, though it would soon cover the face, so such growth may be false. The precursor's carbon has no sink in the model's main runs, so any that stays shuts the face, and limits the growth by assumption. A lack of deposition by the precursor alone, or a window's upper end, is therefore no sign that it's stable. In the other limit, if its carbon can also become graphite with no barrier, which may be too easy, the precursor alone first goes on depositing at 150 °C in rev-vdW-DF2. Only bare C atoms and chains become graphite, so any other fragments can jam the face, and delay that by over 100 K.", "rev-vdW-DF2": 673.0, "r²SCAN+rVV10": 698.0, "optB88-vdW": 673.0, "RPBE": 848.0}, {"member": "RuCp2", "note": "None up to 923 K in RPBE. Perhaps lower in rev-vdW-DF2, r²SCAN+rVV10 and optB88-vdW. The precursor's carbon has no sink in the model's main runs, so any that stays shuts the face, and limits the growth by assumption. A lack of deposition by the precursor alone, or a window's upper end, is therefore no sign that it's stable. In the other limit, if its carbon can also become graphite with no barrier, which may be too easy, the precursor alone first goes on depositing at 250 °C in rev-vdW-DF2. Only bare C atoms and chains become graphite, so any other fragments can jam the face, and delay that by over 100 K.", "rev-vdW-DF2": 323.0, "r²SCAN+rVV10": 323.0, "optB88-vdW": 323.0}, {"member": "[RuCl2(CO)3]2", "note": "None up to 923 K in rev-vdW-DF2, r²SCAN+rVV10, optB88-vdW and RPBE. Any metal from the precursor by itself grows at this compound face's rates, though it would soon cover the face, so such growth may be false. The precursor's carbon has no sink in the model's main runs, so any that stays shuts the face, and limits the growth by assumption. A lack of deposition by the precursor alone, or a window's upper end, is therefore no sign that it's stable. In the other limit, if its carbon can also become graphite with no barrier, which may be too easy, the precursor alone first goes on depositing at 300 °C in rev-vdW-DF2. Only bare C atoms and chains become graphite, so any other fragments can jam the face, and delay that by over 100 K. RuCl3 (which is assumed to be as volatile as RuI3) leaves as fast as its vapour pressure in the model allows at 425 to 525 °C in rev-vdW-DF2; 375 to 625 °C in r²SCAN+rVV10; 425 to 500 °C in optB88-vdW. That rate is an upper bound, and the pressure can be several powers of ten off, so any etching, onset or end of growth there is unsure."}], "agreement": {"margin": 25.0, "all methods but RPBE": {"on_each_member's_sign": {"agree": 11, "disagree": 0}, "on_each_pair's_order": {"agree": 26, "disagree": 0, "too_close_to_tell": 29}}, "all methods": {"on_each_member's_sign": {"agree": 11, "disagree": 0}, "on_each_pair's_order": {"agree": 26, "disagree": 0, "too_close_to_tell": 29}}, "r²SCAN+rVV10 against rev-vdW-DF2": {"on_each_member's_sign": {"agree": 11, "disagree": 0}, "on_each_pair's_order": {"agree": 26, "disagree": 0, "too_close_to_tell": 29}, "mean_difference": 6.82, "mean_absolute_difference_as_percent_of_the_mean_size": 1.7, "mean_absolute_difference_in_changes_between_members_as_percent_of_their_mean_size": 8.7}, "optB88-vdW against rev-vdW-DF2": {"on_each_member's_sign": {"agree": 11, "disagree": 0}, "on_each_pair's_order": {"agree": 26, "disagree": 0, "too_close_to_tell": 29}, "mean_difference": 2.27, "mean_absolute_difference_as_percent_of_the_mean_size": 0.6, "mean_absolute_difference_in_changes_between_members_as_percent_of_their_mean_size": 3.6}, "RPBE against rev-vdW-DF2": {"on_each_member's_sign": {"agree": 6, "disagree": 0}, "on_each_pair's_order": {"agree": 11, "disagree": 0, "too_close_to_tell": 4}, "mean_difference": 58.3, "mean_absolute_difference_as_percent_of_the_mean_size": 14.6, "mean_absolute_difference_in_changes_between_members_as_percent_of_their_mean_size": 53.4}}}, {"quantity": "the lowest temperature at which the precursor by itself goes on depositing if its carbon can also become graphite with no barrier, in K", "methods_and_checks": ["Our own mean-field simulations of thermal ALD on one face of the film, every 25 °C from 50 to 650 °C, with rate constants from plane-wave DFT: rev-vdW-DF2's structures and vibrations, and each functional's single points. Doses are 10 Pa of the precursor for 2 s and 100 Pa of each co-reactant for 10 s. optB88-vdW is close kin to rev-vdW-DF2, and RPBE has no dispersion, which can give a molecule a false barrier to landing. The model has only the film's own surface and buries free carbon only where a quantity says so, so it can miss the decomposition that ends a real window. It assumes that by-products never return, so that an uphill cycle can run, that a dose of Si or B limits itself, and that just one layer of a compound film can react in a cycle, and mixes freely. It also assumes that H and a co-reactant's own species don't crowd the precursor's, though in DFT's layers they do. Many windows rest on that, so a note gives rev-vdW-DF2's value with shared crowding where it differs. Each cycle has its own list of steps, whose choice can change a carbon-bearing precursor's growth hundreds of times, and decide whether there is any. A full layer can jam, since a step's products need their whole size in it, which can give a false lack of growth. Growth can be very sensitive to those sizes: making one residue 7% smaller cut one cycle's a hundredfold, and giving fragments that differ only in H their own sizes, in place of one, moved some onsets by over 200 K, in several functionals alike. Growth counts as the film's where it's near its composition, the precursor doesn't go on depositing with its residues, and no one foreign solid stays favoured, with over one atom a nm² of its foreign elements on the face, through all the doses (in unlimited growth, the precursor's) of the last cycle, or of most of the last ones where they swing. One usually is after some dose, so a real film may be impure. Growth doesn't count as self-limited where a longer dose of the precursor, or of a co-reactant with Al or Zn, was found to raise the deposit steeply, to several layers. All four functionals put every checked deposition from a halide, a carbonyl or RuO4 too far uphill, by about half of its enthalpy's mean size, so a lack of growth, or etching, may be false even where they agree. This model missed our pass mark against published processes (70% of each outcome right, and temperatures within 50 K, better than guessing their median and 75% in order). So did an earlier version, whose cases guided its changes. It ran at its own doses, on flat faces, and is fitted to no case, but wasn't built blind to any. Growth counted, self-limited or not, at any temperature that the paper tried, unless one foreign solid stayed favoured. The figures are rev-vdW-DF2's. Its new cases are too few for a pass. Of 6 processes that grew the metal, it grew it in 3, but all of those are just old cases with one more dose. In 6 that grew an oxide or a nitride, it grew no metal, but nothing else either. For 7 precursors, its temperatures of decomposition were a mean 219 K from the published ones (42% of the absolute temperature; +162 K with its sign), or 120 K (23%; +40 K) if their carbon can become graphite, against 85 K for guessing their median. Many of the published ones are only upper bounds, and one is disputed. On the old cases, which are no test of the changes, it grew the metal in 19 of the 24 that did (RPBE in 4, and rev-vdW-DF2 in 2 if every adsorbate crowds every other), and wrongly in 3 of the 11 that didn't. It was off by 78 K (16%; +58 K) in 18 lowest reported temperatures of growth, against 47 K for guessing, and by 267 K (50%; +255 K) in 8 of decomposition, or 126 K (24%; +37 K) with graphite, against 86 K. Temperatures outside 50 to 650 °C count as those ends, and without graphite 9 of the 15 precursors didn't decompose below 650 °C. Most of the processes that grew the metal burn the ligands of Ru, Rh or Ir, and none confirms the model's growth from a chloride, or of a silicide or an aluminide. The model also missed our pass mark on published processes for Co, Cu, Ni, Pt, W and four nitrides, with no silicide or aluminide among them. They were listed beforehand, but the model was then changed after runs on closely related cycles, and a few weren't calculated. In rev-vdW-DF2 it grew the metal in 13 of 15 that did (7 if every adsorbate crowds every other, and 4 in RPBE), though two of those were only a Cu precursor's own decomposition. The count stayed at 13 until more of nitrogen's steps were added, which made it 14, but that came after these results had been seen, so the gain is no test. It grew the metal in just 2 of 12 more that had been set aside as poorer tests. It grew a conducting nitride in 2 of 10 that did, and only from 450 °C. Of 28 that gave an oxide, another nitride or nothing, it wrongly grew the conductor in 11 (4 with that crowding), and nothing in 14. With O₂ or O₃ as the only co-reactant, all 12 processes of Co, Cu, Ni and W really gave oxides, but it gave the metal in 7. It was off by a mean 122 K (23% of the absolute temperature; +89 K with its sign) in 11 lowest reported temperatures of growth, most of all on the nitrides, against 79 K for guessing their median. In 11 temperatures of decomposition, many only bounds and none on Cu or Ni, it was off by 264 K (51%; +264 K), or 135 K (26%; +84 K) with graphite, against 66 K. Those figures count as 650 °C the 2 that didn't grow below that, and the 7 that didn't decompose (1 with graphite)."], "members": [{"member": "Ru(C6H6)(chd)", "note": "No temperature can be given in RPBE. With shared crowding, 598 K. The precursor's carbon has no sink in the model's main runs, so any that stays shuts the face, and limits the growth by assumption. A lack of deposition by the precursor alone, or a window's upper end, is therefore no sign that it's stable. In the other limit, if its carbon can also become graphite with no barrier, which may be too easy, the precursor alone first goes on depositing at 250 °C in rev-vdW-DF2. Only bare C atoms and chains become graphite, so any other fragments can jam the face, and delay that by over 100 K.", "rev-vdW-DF2": 523.0, "r²SCAN+rVV10": 473.0, "optB88-vdW": 573.0}, {"member": "Ru(CO)5", "note": "Perhaps lower in RPBE. Any metal from the precursor by itself grows at this compound face's rates, though it would soon cover the face, so such growth may be false. The precursor's carbon has no sink in the model's main runs, so any that stays shuts the face, and limits the growth by assumption. A lack of deposition by the precursor alone, or a window's upper end, is therefore no sign that it's stable. In the other limit, if its carbon can also become graphite with no barrier, which may be too easy, the precursor alone first goes on depositing at 125 °C in rev-vdW-DF2. Only bare C atoms and chains become graphite, so any other fragments can jam the face, and delay that by over 100 K.", "rev-vdW-DF2": 398.0, "r²SCAN+rVV10": 423.0, "optB88-vdW": 373.0, "RPBE": 323.0}, {"member": "Ru(EtCp)2", "note": "No temperature can be given in RPBE. The precursor's carbon has no sink in the model's main runs, so any that stays shuts the face, and limits the growth by assumption. A lack of deposition by the precursor alone, or a window's upper end, is therefore no sign that it's stable. In the other limit, if its carbon can also become graphite with no barrier, which may be too easy, the precursor alone first goes on depositing at 225 °C in rev-vdW-DF2. Only bare C atoms and chains become graphite, so any other fragments can jam the face, and delay that by over 100 K.", "rev-vdW-DF2": 498.0, "r²SCAN+rVV10": 573.0, "optB88-vdW": 498.0}, {"member": "Ru(Me-amd)2(CO)2", "note": "No temperature can be given in RPBE. As the precursor lands, a ligand already lets go of much of its hold on the metal, so its binding includes that, and its first barriers aren't those of the whole molecule. Whether a search finds such a form is partly chance, and can make similar precursors' binding differ by over 2 eV. The precursor's carbon has no sink in the model's main runs, so any that stays shuts the face, and limits the growth by assumption. A lack of deposition by the precursor alone, or a window's upper end, is therefore no sign that it's stable. In the other limit, if its carbon can also become graphite with no barrier, which may be too easy, the precursor alone first goes on depositing at 200 °C in rev-vdW-DF2. Only bare C atoms and chains become graphite, so any other fragments can jam the face, and delay that by over 100 K.", "rev-vdW-DF2": 473.0, "r²SCAN+rVV10": 498.0, "optB88-vdW": 473.0}, {"member": "Ru(acac)2(CO)2", "note": "No temperature can be given in RPBE. With shared crowding, 698 K. The precursor's carbon has no sink in the model's main runs, so any that stays shuts the face, and limits the growth by assumption. A lack of deposition by the precursor alone, or a window's upper end, is therefore no sign that it's stable. In the other limit, if its carbon can also become graphite with no barrier, which may be too easy, the precursor alone first goes on depositing at 450 °C in rev-vdW-DF2. Only bare C atoms and chains become graphite, so any other fragments can jam the face, and delay that by over 100 K. In r²SCAN+rVV10 the equations couldn't be integrated at some temperatures up to 400 °C, which count as giving no growth.", "rev-vdW-DF2": 723.0, "r²SCAN+rVV10": 773.0, "optB88-vdW": 773.0}, {"member": "Ru(acac)3", "note": "No temperature can be given in RPBE. With shared crowding, 698 K. As the precursor lands, a ligand already lets go of much of its hold on the metal, so its binding includes that, and its first barriers aren't those of the whole molecule. Whether a search finds such a form is partly chance, and can make similar precursors' binding differ by over 2 eV. The precursor's carbon has no sink in the model's main runs, so any that stays shuts the face, and limits the growth by assumption. A lack of deposition by the precursor alone, or a window's upper end, is therefore no sign that it's stable. In the other limit, if its carbon can also become graphite with no barrier, which may be too easy, the precursor alone first goes on depositing at 500 °C in rev-vdW-DF2. Only bare C atoms and chains become graphite, so any other fragments can jam the face, and delay that by over 100 K. In r²SCAN+rVV10 the equations couldn't be integrated at some temperatures up to 400 °C, which count as giving no growth.", "rev-vdW-DF2": 773.0, "r²SCAN+rVV10": 748.0, "optB88-vdW": 798.0}, {"member": "Ru(chd)(CO)3", "note": "Any metal from the precursor by itself grows at this compound face's rates, though it would soon cover the face, so such growth may be false. The precursor's carbon has no sink in the model's main runs, so any that stays shuts the face, and limits the growth by assumption. A lack of deposition by the precursor alone, or a window's upper end, is therefore no sign that it's stable. In the other limit, if its carbon can also become graphite with no barrier, which may be too easy, the precursor alone first goes on depositing at 175 °C in rev-vdW-DF2. Only bare C atoms and chains become graphite, so any other fragments can jam the face, and delay that by over 100 K.", "rev-vdW-DF2": 448.0, "r²SCAN+rVV10": 473.0, "optB88-vdW": 423.0, "RPBE": 448.0}, {"member": "Ru(dmbd)(CO)3", "note": "The precursor's carbon has no sink in the model's main runs, so any that stays shuts the face, and limits the growth by assumption. A lack of deposition by the precursor alone, or a window's upper end, is therefore no sign that it's stable. In the other limit, if its carbon can also become graphite with no barrier, which may be too easy, the precursor alone first goes on depositing at 175 °C in rev-vdW-DF2. Only bare C atoms and chains become graphite, so any other fragments can jam the face, and delay that by over 100 K.", "rev-vdW-DF2": 448.0, "r²SCAN+rVV10": 473.0, "optB88-vdW": 448.0, "RPBE": 523.0}, {"member": "Ru(tmm)(CO)3", "note": "With shared crowding, 448 K. The precursor's carbon has no sink in the model's main runs, so any that stays shuts the face, and limits the growth by assumption. A lack of deposition by the precursor alone, or a window's upper end, is therefore no sign that it's stable. In the other limit, if its carbon can also become graphite with no barrier, which may be too easy, the precursor alone first goes on depositing at 150 °C in rev-vdW-DF2. Only bare C atoms and chains become graphite, so any other fragments can jam the face, and delay that by over 100 K.", "rev-vdW-DF2": 423.0, "r²SCAN+rVV10": 423.0, "optB88-vdW": 423.0, "RPBE": 423.0}, {"member": "Ru3(CO)12", "note": "Perhaps lower in RPBE. Any metal from the precursor by itself grows at this compound face's rates, though it would soon cover the face, so such growth may be false. The precursor's carbon has no sink in the model's main runs, so any that stays shuts the face, and limits the growth by assumption. A lack of deposition by the precursor alone, or a window's upper end, is therefore no sign that it's stable. In the other limit, if its carbon can also become graphite with no barrier, which may be too easy, the precursor alone first goes on depositing at 150 °C in rev-vdW-DF2. Only bare C atoms and chains become graphite, so any other fragments can jam the face, and delay that by over 100 K.", "rev-vdW-DF2": 423.0, "r²SCAN+rVV10": 473.0, "optB88-vdW": 398.0, "RPBE": 323.0}, {"member": "RuCp2", "note": "No temperature can be given in RPBE. The precursor's carbon has no sink in the model's main runs, so any that stays shuts the face, and limits the growth by assumption. A lack of deposition by the precursor alone, or a window's upper end, is therefore no sign that it's stable. In the other limit, if its carbon can also become graphite with no barrier, which may be too easy, the precursor alone first goes on depositing at 250 °C in rev-vdW-DF2. Only bare C atoms and chains become graphite, so any other fragments can jam the face, and delay that by over 100 K.", "rev-vdW-DF2": 523.0, "r²SCAN+rVV10": 548.0, "optB88-vdW": 548.0}, {"member": "[RuCl2(CO)3]2", "note": "Any metal from the precursor by itself grows at this compound face's rates, though it would soon cover the face, so such growth may be false. The precursor's carbon has no sink in the model's main runs, so any that stays shuts the face, and limits the growth by assumption. A lack of deposition by the precursor alone, or a window's upper end, is therefore no sign that it's stable. In the other limit, if its carbon can also become graphite with no barrier, which may be too easy, the precursor alone first goes on depositing at 300 °C in rev-vdW-DF2. Only bare C atoms and chains become graphite, so any other fragments can jam the face, and delay that by over 100 K. RuCl3 (which is assumed to be as volatile as RuI3) leaves as fast as its vapour pressure in the model allows at 425 to 525 °C in rev-vdW-DF2; 375 to 625 °C in r²SCAN+rVV10; 425 to 500 °C in optB88-vdW. That rate is an upper bound, and the pressure can be several powers of ten off, so any etching, onset or end of growth there is unsure.", "rev-vdW-DF2": 573.0, "r²SCAN+rVV10": 648.0, "optB88-vdW": 598.0, "RPBE": 523.0}], "agreement": {"margin": 25.0, "all methods but RPBE": {"on_each_member's_sign": {"agree": 12, "disagree": 0}, "on_each_pair's_order": {"agree": 45, "disagree": 1, "too_close_to_tell": 20}}, "all methods": {"on_each_member's_sign": {"agree": 12, "disagree": 0}, "on_each_pair's_order": {"agree": 44, "disagree": 2, "too_close_to_tell": 20}}, "r²SCAN+rVV10 against rev-vdW-DF2": {"on_each_member's_sign": {"agree": 12, "disagree": 0}, "on_each_pair's_order": {"agree": 46, "disagree": 0, "too_close_to_tell": 20}, "mean_difference": 25.0, "mean_absolute_difference_as_percent_of_the_mean_size": 7.2, "mean_absolute_difference_in_changes_between_members_as_percent_of_their_mean_size": 32.4}, "optB88-vdW against rev-vdW-DF2": {"on_each_member's_sign": {"agree": 12, "disagree": 0}, "on_each_pair's_order": {"agree": 50, "disagree": 0, "too_close_to_tell": 16}, "mean_difference": 8.33, "mean_absolute_difference_as_percent_of_the_mean_size": 4.0, "mean_absolute_difference_in_changes_between_members_as_percent_of_their_mean_size": 24.1}, "RPBE against rev-vdW-DF2": {"on_each_member's_sign": {"agree": 6, "disagree": 0}, "on_each_pair's_order": {"agree": 6, "disagree": 0, "too_close_to_tell": 9}, "mean_difference": -25.0, "mean_absolute_difference_as_percent_of_the_mean_size": 11.1, "mean_absolute_difference_in_changes_between_members_as_percent_of_their_mean_size": 117.9}}}, {"quantity": "the width of the film's window of self-limited growth up to 400 °C, in K (25 for each temperature in it)", "methods_and_checks": ["Our own mean-field simulations of thermal ALD on one face of the film, every 25 °C from 50 to 650 °C, with rate constants from plane-wave DFT: rev-vdW-DF2's structures and vibrations, and each functional's single points. Doses are 10 Pa of the precursor for 2 s and 100 Pa of each co-reactant for 10 s. optB88-vdW is close kin to rev-vdW-DF2, and RPBE has no dispersion, which can give a molecule a false barrier to landing. The model has only the film's own surface and buries free carbon only where a quantity says so, so it can miss the decomposition that ends a real window. It assumes that by-products never return, so that an uphill cycle can run, that a dose of Si or B limits itself, and that just one layer of a compound film can react in a cycle, and mixes freely. It also assumes that H and a co-reactant's own species don't crowd the precursor's, though in DFT's layers they do. Many windows rest on that, so a note gives rev-vdW-DF2's value with shared crowding where it differs. Each cycle has its own list of steps, whose choice can change a carbon-bearing precursor's growth hundreds of times, and decide whether there is any. A full layer can jam, since a step's products need their whole size in it, which can give a false lack of growth. Growth can be very sensitive to those sizes: making one residue 7% smaller cut one cycle's a hundredfold, and giving fragments that differ only in H their own sizes, in place of one, moved some onsets by over 200 K, in several functionals alike. Growth counts as the film's where it's near its composition, the precursor doesn't go on depositing with its residues, and no one foreign solid stays favoured, with over one atom a nm² of its foreign elements on the face, through all the doses (in unlimited growth, the precursor's) of the last cycle, or of most of the last ones where they swing. One usually is after some dose, so a real film may be impure. Growth doesn't count as self-limited where a longer dose of the precursor, or of a co-reactant with Al or Zn, was found to raise the deposit steeply, to several layers. All four functionals put every checked deposition from a halide, a carbonyl or RuO4 too far uphill, by about half of its enthalpy's mean size, so a lack of growth, or etching, may be false even where they agree. This model missed our pass mark against published processes (70% of each outcome right, and temperatures within 50 K, better than guessing their median and 75% in order). So did an earlier version, whose cases guided its changes. It ran at its own doses, on flat faces, and is fitted to no case, but wasn't built blind to any. Growth counted, self-limited or not, at any temperature that the paper tried, unless one foreign solid stayed favoured. The figures are rev-vdW-DF2's. Its new cases are too few for a pass. Of 6 processes that grew the metal, it grew it in 3, but all of those are just old cases with one more dose. In 6 that grew an oxide or a nitride, it grew no metal, but nothing else either. For 7 precursors, its temperatures of decomposition were a mean 219 K from the published ones (42% of the absolute temperature; +162 K with its sign), or 120 K (23%; +40 K) if their carbon can become graphite, against 85 K for guessing their median. Many of the published ones are only upper bounds, and one is disputed. On the old cases, which are no test of the changes, it grew the metal in 19 of the 24 that did (RPBE in 4, and rev-vdW-DF2 in 2 if every adsorbate crowds every other), and wrongly in 3 of the 11 that didn't. It was off by 78 K (16%; +58 K) in 18 lowest reported temperatures of growth, against 47 K for guessing, and by 267 K (50%; +255 K) in 8 of decomposition, or 126 K (24%; +37 K) with graphite, against 86 K. Temperatures outside 50 to 650 °C count as those ends, and without graphite 9 of the 15 precursors didn't decompose below 650 °C. Most of the processes that grew the metal burn the ligands of Ru, Rh or Ir, and none confirms the model's growth from a chloride, or of a silicide or an aluminide. The model also missed our pass mark on published processes for Co, Cu, Ni, Pt, W and four nitrides, with no silicide or aluminide among them. They were listed beforehand, but the model was then changed after runs on closely related cycles, and a few weren't calculated. In rev-vdW-DF2 it grew the metal in 13 of 15 that did (7 if every adsorbate crowds every other, and 4 in RPBE), though two of those were only a Cu precursor's own decomposition. The count stayed at 13 until more of nitrogen's steps were added, which made it 14, but that came after these results had been seen, so the gain is no test. It grew the metal in just 2 of 12 more that had been set aside as poorer tests. It grew a conducting nitride in 2 of 10 that did, and only from 450 °C. Of 28 that gave an oxide, another nitride or nothing, it wrongly grew the conductor in 11 (4 with that crowding), and nothing in 14. With O₂ or O₃ as the only co-reactant, all 12 processes of Co, Cu, Ni and W really gave oxides, but it gave the metal in 7. It was off by a mean 122 K (23% of the absolute temperature; +89 K with its sign) in 11 lowest reported temperatures of growth, most of all on the nitrides, against 79 K for guessing their median. In 11 temperatures of decomposition, many only bounds and none on Cu or Ni, it was off by 264 K (51%; +264 K), or 135 K (26%; +84 K) with graphite, against 66 K. Those figures count as 650 °C the 2 that didn't grow below that, and the 7 that didn't decompose (1 with graphite)."], "members": [{"member": "Ru(C6H6)(chd)", "note": "The precursor's carbon has no sink in the model's main runs, so any that stays shuts the face, and limits the growth by assumption. A lack of deposition by the precursor alone, or a window's upper end, is therefore no sign that it's stable. In the other limit, if its carbon can also become graphite with no barrier, which may be too easy, the precursor alone first goes on depositing at 250 °C in rev-vdW-DF2. Only bare C atoms and chains become graphite, so any other fragments can jam the face, and delay that by over 100 K.", "rev-vdW-DF2": 0.0, "r²SCAN+rVV10": 0.0, "optB88-vdW": 0.0, "RPBE": 0.0}, {"member": "Ru(CO)5", "note": "Any metal from the precursor by itself grows at this compound face's rates, though it would soon cover the face, so such growth may be false. The precursor's carbon has no sink in the model's main runs, so any that stays shuts the face, and limits the growth by assumption. A lack of deposition by the precursor alone, or a window's upper end, is therefore no sign that it's stable. In the other limit, if its carbon can also become graphite with no barrier, which may be too easy, the precursor alone first goes on depositing at 125 °C in rev-vdW-DF2. Only bare C atoms and chains become graphite, so any other fragments can jam the face, and delay that by over 100 K.", "rev-vdW-DF2": 0.0, "r²SCAN+rVV10": 0.0, "optB88-vdW": 0.0, "RPBE": 0.0}, {"member": "Ru(EtCp)2", "note": "The precursor's carbon has no sink in the model's main runs, so any that stays shuts the face, and limits the growth by assumption. A lack of deposition by the precursor alone, or a window's upper end, is therefore no sign that it's stable. In the other limit, if its carbon can also become graphite with no barrier, which may be too easy, the precursor alone first goes on depositing at 225 °C in rev-vdW-DF2. Only bare C atoms and chains become graphite, so any other fragments can jam the face, and delay that by over 100 K.", "rev-vdW-DF2": 0.0, "r²SCAN+rVV10": 0.0, "optB88-vdW": 0.0, "RPBE": 0.0}, {"member": "Ru(Me-amd)2(CO)2", "note": "As the precursor lands, a ligand already lets go of much of its hold on the metal, so its binding includes that, and its first barriers aren't those of the whole molecule. Whether a search finds such a form is partly chance, and can make similar precursors' binding differ by over 2 eV. The precursor's carbon has no sink in the model's main runs, so any that stays shuts the face, and limits the growth by assumption. A lack of deposition by the precursor alone, or a window's upper end, is therefore no sign that it's stable. In the other limit, if its carbon can also become graphite with no barrier, which may be too easy, the precursor alone first goes on depositing at 200 °C in rev-vdW-DF2. Only bare C atoms and chains become graphite, so any other fragments can jam the face, and delay that by over 100 K.", "rev-vdW-DF2": 0.0, "r²SCAN+rVV10": 0.0, "optB88-vdW": 0.0, "RPBE": 0.0}, {"member": "Ru(acac)2(CO)2", "note": "The precursor's carbon has no sink in the model's main runs, so any that stays shuts the face, and limits the growth by assumption. A lack of deposition by the precursor alone, or a window's upper end, is therefore no sign that it's stable. In the other limit, if its carbon can also become graphite with no barrier, which may be too easy, the precursor alone first goes on depositing at 450 °C in rev-vdW-DF2. Only bare C atoms and chains become graphite, so any other fragments can jam the face, and delay that by over 100 K. In r²SCAN+rVV10 the equations couldn't be integrated at some temperatures up to 400 °C, which count as giving no growth.", "rev-vdW-DF2": 0.0, "r²SCAN+rVV10": 0.0, "optB88-vdW": 0.0, "RPBE": 0.0}, {"member": "Ru(acac)3", "note": "As the precursor lands, a ligand already lets go of much of its hold on the metal, so its binding includes that, and its first barriers aren't those of the whole molecule. Whether a search finds such a form is partly chance, and can make similar precursors' binding differ by over 2 eV. The precursor's carbon has no sink in the model's main runs, so any that stays shuts the face, and limits the growth by assumption. A lack of deposition by the precursor alone, or a window's upper end, is therefore no sign that it's stable. In the other limit, if its carbon can also become graphite with no barrier, which may be too easy, the precursor alone first goes on depositing at 500 °C in rev-vdW-DF2. Only bare C atoms and chains become graphite, so any other fragments can jam the face, and delay that by over 100 K. In r²SCAN+rVV10 the equations couldn't be integrated at some temperatures up to 400 °C, which count as giving no growth.", "rev-vdW-DF2": 0.0, "r²SCAN+rVV10": 0.0, "optB88-vdW": 0.0, "RPBE": 0.0}, {"member": "Ru(chd)(CO)3", "note": "Any metal from the precursor by itself grows at this compound face's rates, though it would soon cover the face, so such growth may be false. The precursor's carbon has no sink in the model's main runs, so any that stays shuts the face, and limits the growth by assumption. A lack of deposition by the precursor alone, or a window's upper end, is therefore no sign that it's stable. In the other limit, if its carbon can also become graphite with no barrier, which may be too easy, the precursor alone first goes on depositing at 175 °C in rev-vdW-DF2. Only bare C atoms and chains become graphite, so any other fragments can jam the face, and delay that by over 100 K.", "rev-vdW-DF2": 0.0, "r²SCAN+rVV10": 0.0, "optB88-vdW": 0.0, "RPBE": 0.0}, {"member": "Ru(dmbd)(CO)3", "note": "The precursor's carbon has no sink in the model's main runs, so any that stays shuts the face, and limits the growth by assumption. A lack of deposition by the precursor alone, or a window's upper end, is therefore no sign that it's stable. In the other limit, if its carbon can also become graphite with no barrier, which may be too easy, the precursor alone first goes on depositing at 175 °C in rev-vdW-DF2. Only bare C atoms and chains become graphite, so any other fragments can jam the face, and delay that by over 100 K.", "rev-vdW-DF2": 0.0, "r²SCAN+rVV10": 0.0, "optB88-vdW": 0.0, "RPBE": 0.0}, {"member": "Ru(tmm)(CO)3", "note": "The precursor's carbon has no sink in the model's main runs, so any that stays shuts the face, and limits the growth by assumption. A lack of deposition by the precursor alone, or a window's upper end, is therefore no sign that it's stable. In the other limit, if its carbon can also become graphite with no barrier, which may be too easy, the precursor alone first goes on depositing at 150 °C in rev-vdW-DF2. Only bare C atoms and chains become graphite, so any other fragments can jam the face, and delay that by over 100 K.", "rev-vdW-DF2": 0.0, "r²SCAN+rVV10": 0.0, "optB88-vdW": 0.0, "RPBE": 0.0}, {"member": "Ru3(CO)12", "note": "Any metal from the precursor by itself grows at this compound face's rates, though it would soon cover the face, so such growth may be false. The precursor's carbon has no sink in the model's main runs, so any that stays shuts the face, and limits the growth by assumption. A lack of deposition by the precursor alone, or a window's upper end, is therefore no sign that it's stable. In the other limit, if its carbon can also become graphite with no barrier, which may be too easy, the precursor alone first goes on depositing at 150 °C in rev-vdW-DF2. Only bare C atoms and chains become graphite, so any other fragments can jam the face, and delay that by over 100 K.", "rev-vdW-DF2": 0.0, "r²SCAN+rVV10": 0.0, "optB88-vdW": 0.0, "RPBE": 0.0}, {"member": "RuCl4", "note": "Any metal from the precursor by itself grows at this compound face's rates, though it would soon cover the face, so such growth may be false. AlCl or RuCl3 (which is assumed to be as volatile as RuI3) leaves as fast as its vapour pressure in the model allows at 175 to 200 and 400 to 625 °C in rev-vdW-DF2; 300 to 600 °C in r²SCAN+rVV10; 175 to 225 and 425 to 650 °C in optB88-vdW. That rate is an upper bound, and the pressure can be several powers of ten off, so any etching, onset or end of growth there is unsure. Each functional takes free RuCl4 at its own lowest spin, with 0 unpaired electrons in rev-vdW-DF2, but 4 in r²SCAN+rVV10. On the face they all began from rev-vdW-DF2's spin, so one that favours another may bind it too weakly, by up to several tenths of an eV. At 150 and 200 °C in r²SCAN+rVV10; 75 °C in optB88-vdW the cycles don't settle, but swing, and their mean is given. Such swings need the model's uniform layer, and may not be real. In rev-vdW-DF2 at 125 to 400 °C a dose converts or removes nearly all of the main solid in the one layer within reach, so with a deeper reach it might go on.", "rev-vdW-DF2": 0.0, "r²SCAN+rVV10": 0.0, "optB88-vdW": 0.0, "RPBE": 0.0}, {"member": "RuCp2", "note": "The precursor's carbon has no sink in the model's main runs, so any that stays shuts the face, and limits the growth by assumption. A lack of deposition by the precursor alone, or a window's upper end, is therefore no sign that it's stable. In the other limit, if its carbon can also become graphite with no barrier, which may be too easy, the precursor alone first goes on depositing at 250 °C in rev-vdW-DF2. Only bare C atoms and chains become graphite, so any other fragments can jam the face, and delay that by over 100 K.", "rev-vdW-DF2": 0.0, "r²SCAN+rVV10": 0.0, "optB88-vdW": 0.0, "RPBE": 0.0}, {"member": "RuF5", "note": "No calculated solid limits how fast AlHF2 can leave, so that volatility is assumed. AlF or AlF3 leaves as fast as its vapour pressure in the model allows at 300 to 500 °C in rev-vdW-DF2; 425 to 650 °C in r²SCAN+rVV10; 250, 300 to 350 and 400 to 550 °C in optB88-vdW; 150 to 225 °C in RPBE. That rate is an upper bound, and the pressure can be several powers of ten off, so any etching, onset or end of growth there is unsure. At 300 °C in rev-vdW-DF2; 300 and 375 to 400 °C in optB88-vdW the cycles don't settle, but swing, and their mean is given. Such swings need the model's uniform layer, and may not be real. In rev-vdW-DF2 at 300 to 400 °C a dose converts or removes nearly all of the main solid in the one layer within reach, so with a deeper reach it might go on.", "rev-vdW-DF2": 0.0, "r²SCAN+rVV10": 0.0, "optB88-vdW": 0.0, "RPBE": 0.0}, {"member": "RuH2(PF3)4", "note": "Any metal from the precursor by itself grows at this compound face's rates, though it would soon cover the face, so such growth may be false.", "rev-vdW-DF2": 0.0, "r²SCAN+rVV10": 0.0, "optB88-vdW": 0.0, "RPBE": 0.0}, {"member": "RuO4", "note": "RuO3 leaves as fast as its vapour pressure in the model allows at 425 to 475 °C in rev-vdW-DF2; 625 to 650 °C in r²SCAN+rVV10; 450 to 475 and 525 °C in optB88-vdW. That rate is an upper bound, and the pressure can be several powers of ten off, so any etching, onset or end of growth there is unsure. At 375 °C in rev-vdW-DF2; 325 °C in r²SCAN+rVV10, where no growth is given, Ru starts to deposit within 200 more cycles, though perhaps not as the pure film. A functional was run so long at one temperature at most, so growth may start late at others too. Near or below the simulated amounts of O*, DFT's layers rebuild the face or react, so their saturation is unsure, and a real face may go on reacting.", "rev-vdW-DF2": 0.0, "r²SCAN+rVV10": 0.0, "optB88-vdW": 0.0, "RPBE": 0.0}, {"member": "[RuCl2(CO)3]2", "note": "Any metal from the precursor by itself grows at this compound face's rates, though it would soon cover the face, so such growth may be false. The precursor's carbon has no sink in the model's main runs, so any that stays shuts the face, and limits the growth by assumption. A lack of deposition by the precursor alone, or a window's upper end, is therefore no sign that it's stable. In the other limit, if its carbon can also become graphite with no barrier, which may be too easy, the precursor alone first goes on depositing at 300 °C in rev-vdW-DF2. Only bare C atoms and chains become graphite, so any other fragments can jam the face, and delay that by over 100 K. RuCl3 (which is assumed to be as volatile as RuI3) leaves as fast as its vapour pressure in the model allows at 425 to 525 °C in rev-vdW-DF2; 375 to 625 °C in r²SCAN+rVV10; 425 to 500 °C in optB88-vdW. That rate is an upper bound, and the pressure can be several powers of ten off, so any etching, onset or end of growth there is unsure. At 150 °C in optB88-vdW; 225 °C in RPBE the cycles don't settle, but swing, and their mean is given. Such swings need the model's uniform layer, and may not be real. In rev-vdW-DF2 at 150 to 400 °C a dose converts or removes nearly all of the main solid in the one layer within reach, so with a deeper reach it might go on.", "rev-vdW-DF2": 0.0, "r²SCAN+rVV10": 0.0, "optB88-vdW": 0.0, "RPBE": 0.0}], "agreement": {"margin": 25.0, "all methods but RPBE": {"on_each_member's_sign": {"agree": 0, "disagree": 0, "too_close_to_tell": 16}, "on_each_pair's_order": {"agree": 0, "disagree": 0, "too_close_to_tell": 120}}, "all methods": {"on_each_member's_sign": {"agree": 0, "disagree": 0, "too_close_to_tell": 16}, "on_each_pair's_order": {"agree": 0, "disagree": 0, "too_close_to_tell": 120}}, "r²SCAN+rVV10 against rev-vdW-DF2": {"on_each_member's_sign": {"agree": 0, "disagree": 0, "too_close_to_tell": 16}, "on_each_pair's_order": {"agree": 0, "disagree": 0, "too_close_to_tell": 120}, "mean_difference": 0.0, "mean_absolute_difference_as_percent_of_the_mean_size": null, "mean_absolute_difference_in_changes_between_members_as_percent_of_their_mean_size": null}, "optB88-vdW against rev-vdW-DF2": {"on_each_member's_sign": {"agree": 0, "disagree": 0, "too_close_to_tell": 16}, "on_each_pair's_order": {"agree": 0, "disagree": 0, "too_close_to_tell": 120}, "mean_difference": 0.0, "mean_absolute_difference_as_percent_of_the_mean_size": null, "mean_absolute_difference_in_changes_between_members_as_percent_of_their_mean_size": null}, "RPBE against rev-vdW-DF2": {"on_each_member's_sign": {"agree": 0, "disagree": 0, "too_close_to_tell": 16}, "on_each_pair's_order": {"agree": 0, "disagree": 0, "too_close_to_tell": 120}, "mean_difference": 0.0, "mean_absolute_difference_as_percent_of_the_mean_size": null, "mean_absolute_difference_in_changes_between_members_as_percent_of_their_mean_size": null}}}]}